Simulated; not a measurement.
{"material": "Pm-3m LuPd(100) on Pbca ZnAs(100)", "family": "metals on semiconductors and insulators", "design": {"substrate": "ZnAs", "film": "LuPd", "fit": 1}, "method": "One abrupt interface between two stoichiometric slabs in vacuum, at 0 K, with the film strained to the substrate. Indices are on the axes of each space group's standard setting. Each crystal was relaxed beforehand in r²SCAN+rVV10 in VASP. The learned potential PET-MAD ranked its faces and endings, and with D3 chose the arrangement, and but for magnetic metals and some other magnets set the film's thinning and inner displacements and each slab's far face, which DFT holds as they are. r²SCAN+rVV10 in our DFT code (PAW, 480 eV, dipole correction) relaxed up to 6 Å on each side of the interface, and the same atoms of each slab alone, for up to three pairs of endings. The values are those of the pair with the highest work of separation less the cost of its two cuts, which is the potential's less what the bare slabs gain in DFT. Band edges are those of the unstrained bulk crystals in HSE06, plus any spin–orbit shift, lined up by the atoms' potentials in each slab's middle, and followed to the interface along any field there. The spin–orbit shifts of ZnAs are from r²SCAN in VASP.", "check_against_measurements": {"summary": "The barriers were compared with published measurements on 249 pairs, whatever face was measured and with a pair's two barriers related by its measured gap, and were 0.45 eV off for electrons and 0.53 for holes (root mean square), with the largest misses on wide gaps. Their differences between two substrates under one metal beat predicting none, though for electrons only narrowly without the gaps of over 5 eV, but those between two metals on one substrate didn't: they were 0.44 eV off against 0.38, though 70% of those measured at 0.2 eV or more had the right sign. The works were compared with those of 62 pairs, mostly from liquid drops on ceramics or glass and then raised by 28% (the median by which the solid metals' calculated surface energies exceed their liquids' measured surface tensions), and were 0.76 J/m² too high on average, most of all on nitrides, SiC and diamond, and their differences were worse than predicting none (1.04 against 0.54 J/m²). The dipole is unchecked. Where two metals' barriers were calculated to differ by 0.65 eV or more, the measured difference was typically a third of that, so a ranking of metals is the calculation's, and may not hold in real contacts. The 25 electron barriers that were calculated at 0.6 eV or less, with 1.5 eV or more for holes, were 0.5 eV too low on average. About a fifth of the library was added after this comparison: most of its magnets, ordered alloys and semimetals, every crystal of over 24 atoms, and those with Pr, Nd or a noble gas. Eleven electron barriers with those metals, seven of them Cr's, were then 0.77 eV off, or 0.43 without Cr on BN, which was 2.2 eV too low. Three more were stopped unfinished.", "properties": {"electron barrier": {"bar": "missed, with an error in a change of substrate of 0.63 eV, against a bar of 0.40 and 1.31 for predicting no change", "least_change_taken_as_resolved": "0.65 eV"}, "hole barrier": {"bar": "missed, with an error in a change of substrate of 0.80 eV, against a bar of 0.40 and 1.71 for predicting no change", "least_change_taken_as_resolved": "0.8 eV"}}, "failed": {"a barrier's change between two metals on one substrate": "an error of 0.44 eV, against a bar of 0.40 and 0.38 for predicting no change", "work of separation": "an error in a change of 1.04 J/m², against a bar of 0.45 and 0.54 for predicting no change"}}, "known_limit": "Against measurements of liquid metals on crystals with a gap, this method's works of separation did worse than predicting no change. They are those of ideal, clean faces, and can be many times the measured ones, above all on diamond, SiC and nitrides. Where our DFT code holds a lanthanide's 4f shell in the core, it uses pslibrary's PAW files with an added f projector. That projector was set by agreement with VASP, so a repeat in VASP isn't wholly independent.", "warnings": ["The 4f electrons of Lu are held in the core, as for a trivalent atom, by pslibrary's PAW files with an added f projector that was set by agreement with VASP.", "Nothing tests how far the two crystals would react in time, or whether this interface could be grown. Other faces, endings or oxygen contents can give very different values."], "caution": "Some of these results are doubtful; see the notes after them.", "substrate": {"formula": "ZnAs", "space_group": "Pbca", "lattice_lengths_A": [5.661, 7.215, 7.531], "face": "(100)", "cells_in_the_ending": 1, "outer_planes_before_relaxing": "As₂, Zn₂ at 0.6 Å, Zn₂ at 1.0 Å, As₂ at 1.6 Å", "on_the_relaxed_bare_face": "each element's outermost atom lies at a depth of 0.0 Å for As and 1.1 Å for Zn", "hse06_gap_eV": 0.91, "r2scan_rvv10_gap_without_spin_orbit_coupling_eV": 0.78, "spin_orbit_coupling_included": true, "bare_ionisation_energy_eV": 5.19, "bare_electron_affinity_eV": 4.28}, "film": {"formula": "LuPd", "space_group": "Pm-3m", "lattice_lengths_A": [3.395, 3.395, 3.395], "face": "(100)", "cells_in_the_ending": 1, "outer_planes_before_relaxing": "Lu, Pd at 1.7 Å", "on_the_relaxed_bare_face": "each element's outermost atom lies at a depth of 0.0 Å for Lu and 1.5 Å for Pd", "note": "The lattice lengths are the unstrained crystal's, and the bare levels the strained film's.", "bare_work_function_eV": 3.81}, "fit": "5 cells of LuPd(100) on 1 of ZnAs(100), with [02-1] along [010], in 54.3 Å² and 104 atoms; the film is strained by −0.8% and −5.0% in the plane and +3.8% along its normal", "values": {"electron_barrier_eV": 0.49, "hole_barrier_eV": 0.42, "work_of_separation_J_per_m2": 2.4, "shortest_distance_across_A": 2.71, "interface_dipole_eV": -0.96}, "standard_errors": {}, "definitions": {"electron_barrier_eV": "The substrate's conduction edge less the Fermi level.", "hole_barrier_eV": "The Fermi level less the substrate's valence edge.", "work_of_separation_J_per_m2": "The energy to part the interface into two relaxed slabs, with the film still strained.", "shortest_distance_across_A": "The shortest distance between an atom of the substrate and one of the film.", "interface_dipole_eV": "How far joining raises the film's levels against the substrate's, from where a common vacuum level puts them."}, "search": ["the learned potential PET-MAD, with D3's dispersion, relaxed 32 placings of 2 pairs of endings, and has a work of separation of 2.69 J/m² for this one", "ZnAs ends, before relaxing and in one cell of its face, in As₂, Zn₂ at 0.6 Å, Zn₂ at 1.0 Å, As₂ at 1.6 Å", "LuPd ends, before relaxing and in one cell of its face, in Lu, Pd at 1.7 Å"], "other_endings": ["in the same DFT with LuPd ending in Pd, Lu at 1.7 Å, which ranks 0.61 J/m² behind: electron barrier 0.60 eV, hole barrier 0.31 eV, dipole −0.32 eV and work of separation 1.81 J/m², with a bare work function of 4.56 eV for LuPd and Pd–As nearest across (its joined cell's furthest atom, of Pd, moved 1.18 Å)"], "bonding": "shortest distance across 2.71 Å (Lu–As, the film's atom first); contacts within 1.17 times their covalent radii and 0.7 Å of both atoms' shortest: Lu–As 16.6 per nm² at 2.71–3.47 Å, Lu–Zn 20.2 per nm² at 2.85–3.34 Å", "structure": {"cell_A": [[7.215, 0.0, 0.0], [0.0, 7.531, 0.0], [0.0, 0.0, 50.4]], "symbols": "As As Zn Zn Zn Zn As As As As Zn Zn Zn Zn As As As As Zn Zn Zn Zn As As As As Zn Zn Zn Zn As As As As Zn Zn Zn Zn As As As As Zn Zn Zn Zn As As As As Zn Zn Zn Zn As As As As Zn Zn Zn Zn As As Pd Lu Pd Lu Pd Lu Pd Lu Pd Lu Pd Lu Pd Lu Pd Lu Pd Lu Pd Lu Pd Lu Pd Lu Pd Lu Pd Lu Pd Lu Pd Lu Pd Lu Pd Lu Pd Lu Pd Lu", "substrate_atoms": 64, "positions_from_the_learned_potential_A": [[4.18, 4.56, 7.51], [6.65, 0.8, 7.51], [0.92, 2.31, 8.61], [2.69, 6.08, 8.6], [6.12, 4.93, 8.91], [4.72, 1.16, 8.92], [3.15, 3.08, 9.18], [0.46, 6.85, 9.19], [4.13, 6.82, 10.57], [6.7, 3.06, 10.57], [0.83, 0.99, 11.2], [2.78, 4.75, 11.19], [6.38, 6.52, 11.52], [4.44, 2.76, 11.53], [3.08, 0.78, 12.16], [0.54, 4.55, 12.16], [4.14, 4.53, 13.4], [6.68, 0.76, 13.4], [0.84, 2.76, 13.96], [2.77, 6.53, 13.96], [6.38, 4.77, 14.4], [4.44, 1.0, 14.4], [3.07, 3.0, 14.95], [0.53, 6.77, 14.95], [4.14, 6.77, 16.23], [6.68, 3.0, 16.23], [0.84, 1.0, 16.79], [2.77, 4.77, 16.79], [6.38, 6.53, 17.23], [4.44, 2.76, 17.23], [3.07, 0.76, 17.78], [0.53, 4.53, 17.78], [4.14, 4.53, 19.06], [6.68, 0.76, 19.06], [0.84, 2.76, 19.62], [2.77, 6.53, 19.62], [6.38, 4.77, 20.06], [4.44, 1.0, 20.06], [3.07, 3.0, 20.61], [0.53, 6.77, 20.61], [4.14, 6.77, 21.89], [6.68, 3.0, 21.89], [0.84, 1.0, 22.45], [2.77, 4.77, 22.45], [6.38, 6.53, 22.89], [4.44, 2.76, 22.89], [3.07, 0.76, 23.44], [0.53, 4.53, 23.44], [4.08, 4.53, 24.72], [6.71, 0.77, 24.71], [0.95, 2.76, 25.21], [2.77, 6.56, 25.28], [6.31, 4.81, 25.6], [4.48, 1.1, 25.67], [3.14, 3.03, 26.36], [0.5, 6.69, 26.24], [4.11, 6.9, 27.67], [6.69, 3.17, 27.52], [0.79, 1.14, 27.56], [3.33, 4.66, 28.35], [6.4, 7.07, 28.69], [4.73, 2.68, 28.94], [2.66, 0.98, 29.02], [0.87, 4.33, 29.15], [0.77, 4.14, 42.89], [1.49, 6.39, 41.34], [0.77, 4.14, 39.5], [1.49, 6.4, 37.78], [0.77, 4.14, 36.02], [1.5, 6.39, 34.3], [0.72, 4.19, 32.6], [1.49, 6.48, 30.75], [2.22, 1.13, 42.89], [2.94, 3.38, 41.34], [2.22, 1.13, 39.5], [2.94, 3.39, 37.78], [2.22, 1.13, 36.02], [2.94, 3.38, 34.32], [2.18, 1.1, 32.61], [2.88, 3.31, 30.98], [5.1, 2.63, 42.89], [5.82, 4.89, 41.34], [5.1, 2.63, 39.5], [5.82, 4.89, 37.78], [5.1, 2.63, 36.02], [5.8, 4.9, 34.25], [5.2, 2.63, 32.43], [5.71, 4.83, 30.67], [6.54, 7.15, 42.89], [0.05, 1.88, 41.34], [6.54, 7.15, 39.5], [0.05, 1.88, 37.78], [6.54, 7.15, 36.02], [0.04, 1.89, 34.23], [6.62, 7.11, 32.55], [0.06, 1.89, 30.51], [3.66, 5.64, 42.89], [4.38, 0.37, 41.34], [3.66, 5.64, 39.5], [4.38, 0.37, 37.78], [3.66, 5.65, 36.02], [4.4, 0.38, 34.29], [3.62, 5.66, 32.48], [4.53, 0.31, 30.89]], "relaxed_positions_A": [[4.18, 4.56, 7.51], [6.65, 0.8, 7.51], [0.92, 2.31, 8.61], [2.69, 6.08, 8.6], [6.12, 4.93, 8.91], [4.72, 1.16, 8.92], [3.15, 3.08, 9.18], [0.46, 6.85, 9.19], [4.13, 6.82, 10.57], [6.7, 3.06, 10.57], [0.83, 0.99, 11.2], [2.78, 4.75, 11.19], [6.38, 6.52, 11.52], [4.44, 2.76, 11.53], [3.08, 0.78, 12.16], [0.54, 4.55, 12.16], [4.14, 4.53, 13.4], [6.68, 0.76, 13.4], [0.84, 2.76, 13.96], [2.77, 6.53, 13.96], [6.38, 4.77, 14.4], [4.44, 1.0, 14.4], [3.07, 3.0, 14.95], [0.53, 6.77, 14.95], [4.14, 6.77, 16.23], [6.68, 3.0, 16.23], [0.84, 1.0, 16.79], [2.77, 4.77, 16.79], [6.38, 6.53, 17.23], [4.44, 2.76, 17.23], [3.07, 0.76, 17.78], [0.53, 4.53, 17.78], [4.14, 4.53, 19.06], [6.68, 0.76, 19.06], [0.84, 2.76, 19.62], [2.77, 6.53, 19.62], [6.38, 4.77, 20.06], [4.44, 1.0, 20.06], [3.07, 3.0, 20.61], [0.53, 6.77, 20.61], [4.14, 6.77, 21.89], [6.68, 3.0, 21.89], [0.84, 1.0, 22.45], [2.77, 4.77, 22.45], [6.38, 6.53, 22.89], [4.44, 2.76, 22.89], [3.07, 0.76, 23.44], [0.53, 4.53, 23.44], [4.09, 4.54, 24.71], [6.68, 0.77, 24.69], [0.92, 2.77, 25.25], [2.8, 6.56, 25.33], [6.32, 4.81, 25.62], [4.47, 1.05, 25.74], [3.14, 3.03, 26.35], [0.5, 6.71, 26.24], [4.09, 6.86, 27.71], [6.69, 3.16, 27.48], [0.77, 1.13, 27.62], [3.35, 4.59, 28.37], [6.35, 7.11, 28.74], [4.79, 2.61, 28.97], [2.61, 0.97, 29.1], [0.85, 4.25, 29.17], [0.75, 4.12, 42.85], [1.48, 6.38, 41.3], [0.75, 4.12, 39.46], [1.48, 6.39, 37.74], [0.75, 4.13, 35.97], [1.49, 6.37, 34.28], [0.72, 4.18, 32.58], [1.46, 6.43, 30.76], [2.2, 1.11, 42.85], [2.92, 3.37, 41.3], [2.2, 1.11, 39.46], [2.92, 3.37, 37.74], [2.2, 1.11, 35.97], [2.92, 3.36, 34.3], [2.12, 1.09, 32.61], [2.9, 3.29, 31.0], [5.08, 2.62, 42.85], [5.8, 4.87, 41.3], [5.08, 2.62, 39.46], [5.8, 4.88, 37.74], [5.08, 2.62, 35.97], [5.78, 4.89, 34.24], [5.18, 2.66, 32.49], [5.71, 4.84, 30.71], [6.53, 7.14, 42.85], [0.03, 1.86, 41.3], [6.53, 7.14, 39.46], [0.03, 1.87, 37.74], [6.53, 7.14, 35.97], [0.02, 1.88, 34.24], [6.6, 7.09, 32.57], [0.05, 1.86, 30.64], [3.64, 5.63, 42.85], [4.36, 0.36, 41.3], [3.64, 5.63, 39.46], [4.36, 0.36, 37.74], [3.64, 5.63, 35.97], [4.37, 0.38, 34.28], [3.6, 5.65, 32.5], [4.49, 0.35, 30.96]], "largest_force_eV_per_A": 0.028}, "notes_on_the_results": {"warnings": ["The comparison with measurements had no search of the whole zone, and took every spin–orbit shift from r²SCAN, so it doesn't test how the edges of ZnAs are found here."]}, "run_times": ["structure search with the learned potential PET-MAD and D3 (104 atoms): 178 s on 16 vCPUs (AMD EPYC).", "r²SCAN+rVV10 potentials and edges of a bulk crystal in our DFT code (16 atoms): 7 s on 16 vCPUs (AMD EPYC).", "HSE06 band edges of a bulk crystal in our DFT code (16 atoms): 13 s on 16 vCPUs (AMD EPYC).", "r²SCAN+rVV10 relaxation of a slab in our DFT code, 4 runs (40 to 104 atoms): 136 to 1,191 s each on 16 vCPUs (Intel Xeon).", "r²SCAN+rVV10 single point of a slab in our DFT code, 4 runs (40 to 104 atoms): 125 to 2,584 s each on 16 vCPUs (Intel Xeon).", "r²SCAN+rVV10 relaxation of a slab in our DFT code (64 atoms): 41 s on 16 vCPUs (AMD EPYC).", "r²SCAN+rVV10 single point of a slab in our DFT code (64 atoms): 205 s on 16 vCPUs (Intel Xeon).", "HSE06 band edges of ZnAs, at listed points and over the zone, in our DFT code (16 atoms): 15 s on 16 vCPUs (AMD EPYC)."]}